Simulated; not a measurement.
{"formula": "VS4At", "space_group": "P-1", "property": "magnetic ground state among collinear orders", "method": {"name": "r²SCAN+rVV10", "program": "dft", "known_error": "On metals of V to Ni other than oxides and halides in our tests, it told rightly whether a magnet has a net moment or is an antiferromagnet in 82 of 96, made strong magnets' net moments 14% too large on average, and gave moments to 13 of 22 that have no magnetic order."}, "notes": ["The moments are spins alone, and a site's is that within a sphere whose radius is about 0.4 of its atom's shortest bond.", "The values with spin–orbit coupling rest on a further run, with no atom moved and the spins started along c. All the others leave it out.", "Nearly all the compounds of At from which the hull is built are copies of like elements' compounds, so a missing competing phase is likelier than usual.", "Spin–orbit coupling, left out unless a result names it, is strong in At. In our r²SCAN tests it raised four astatides' formation energies by 0.2 eV per At atom, lowered KAtF₄'s by as much, and narrowed the astatides' gaps by up to 0.9 eV.", "Plain r²SCAN's moments in the antiferromagnetic metals that we tested were about right where the measured ones are large, but 1 to 2 μB too high where those are about 2 μB or less. Plain r²SCAN also gives moments, small or large, to many metals that have no magnetic order.", "Without a U, r²SCAN+rVV10 can turn an insulating sulfide or selenide with moments into a metal, as r²SCAN did GaV₄S₈ in our tests, though most such metals had no gap in HSE06 either."], "caution": "Some of these results are doubtful; see the notes after them.", "values": {"magnetic_order": "antiferromagnetic", "kind_of_order_is_decided_in_this_method": true, "net_moment_μB_per_formula_unit": 0.0, "site_moments_μB": {"V": [0.83, -0.83]}, "with_spin_orbit": {"sizes_of_spin_moments_μB": {"V": 0.93}}, "without_it_on_the_same_k_points": {"sizes_of_spin_moments_μB": {"V": 0.86}}, "list_of_orders": [{"order": "spins opposed in all of the V–V pairs at 3.05 Å, all at 6.78 Å and all at 7.92 Å", "energy_meV_per_magnetic_atom": -86}, {"order": "spins opposed in all of the V–V pairs at 3.05 Å, all at 6.78 Å and none at 7.92 Å", "energy_meV_per_magnetic_atom": -84}, {"order": "the ground state's order (spins opposed in all of the V–V pairs at 3.05 Å, none at 6.78 Å and all at 7.92 Å)", "energy_meV_per_magnetic_atom": -84}, {"order": "spins opposed in half of the V–V pairs at 3.05 Å, all at 6.78 Å and none at 7.92 Å", "energy_meV_per_magnetic_atom": -53}, {"order": "parallel spins", "energy_meV_per_magnetic_atom": 0}]}, "structure": {"cell": {"a": 6.1, "b": 6.782, "c": 8.003, "alpha": 97.91, "beta": 102.39, "gamma": 100.49}, "sites": [["V", "2i", 0.2505, 0.0005, 0.4994], ["S", "2i", 0.0153, 0.8358, 0.6682], ["S", "2i", 0.0828, 0.2831, 0.591], ["S", "2i", 0.423, 0.9625, 0.2529], ["S", "2i", 0.475, 0.7589, 0.5877], ["At", "2i", 0.2515, 0.4624, 0.0314]], "relaxed_in": "r²SCAN+rVV10", "starting_structure": "a guess, made by putting other elements into another crystal's structure, with its cell estimated from like compounds, by learned potentials and a fit to DFT's volumes"}, "ground_state": {"method": "r²SCAN+rVV10", "program": "dft", "energy_above_hull_meV_per_atom": 24}, "notes_on_the_results": {"notes": ["By their coarse meshes of k-points, the list's energies can be several meV off.", "Spins are opposed in all of the V–V pairs at 3.05 Å. The spins form alternating (100) layers, 2.9 Å apart.", "This is the lowest state found from 30 collinear starts. The list's distances and energies, per V, are from rougher runs with fewer k-points, on one structure close to the final one. With the two compared states relaxed and with the full k-points, this state lies 80 meV per V below parallel spins. The order that is lowest in the list ends 4.6 meV per V above this one. The list leaves out further states, from −49 up.", "Spin–orbit coupling takes the ground state's density of states at the Fermi level from 0.23 to 0.18 per eV per atom."]}}